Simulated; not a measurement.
{"formula": "Y3VO7", "space_group": "C222_1", "property": "lattice thermal conductivity", "of": {"temperature_K": 300}, "method": {"name": "harmonic phonons by finite displacements in r²SCAN", "program": "Our DFT code for the forces and phonopy 4.13 for the interpolation, with our own scripts for the force constants and sums", "known_error": "In our tests of r²SCAN, 11 of 136 crystals with a measured structure had an imaginary mode, and in 7 crystals whose lowest mode was at 20i to 73i cm⁻¹, VASP's lay within 9 cm⁻¹ of it."}, "notes": ["The remaining notes are on the crystal's structure and ground state.", "The gap in r²SCAN is typically 20 to 30% too narrow, by our tests."], "values": {"conductivity_W_per_m_K": null}, "structure": {"cell": {"a": 7.475, "b": 10.297, "c": 7.247}, "sites": [["Y", "4a", 0.05, 0, 0], ["Y", "8c", 0.2308, 0.2721, 0.7623], ["V", "4a", 0.5089, 0, 0], ["O", "4b", 0, 0.1292, 0.25], ["O", "4b", 0, 0.5578, 0.25], ["O", "4b", 0, 0.8596, 0.25], ["O", "8c", 0.164, 0.3763, 0.0478], ["O", "8c", 0.1975, 0.3767, 0.4792]], "relaxed_in": "r²SCAN", "starting_structure": "a guess, made by putting other elements into another crystal's structure, and relaxing or resizing it with learned potentials"}, "ground_state": {"method": "r²SCAN", "program": "our DFT code", "energy_above_hull_meV_per_atom": 71, "magnetic_order": "none"}, "notes_on_the_results": {"notes": ["No conductivity was calculated, since the Boltzmann equation needs every phonon to be real.", "There are imaginary modes at 3 of the 6 wavevectors that were calculated. The lowest calculated mode is 283i cm⁻¹ at Γ. It has 78% of its kinetic energy on V and 21% on O, and moves the atoms mostly along c. V moves furthest. So the crystal would distort at 0 K.", "The remaining notes are on the crystal's structure and ground state.", "An estimate puts this formula's other structure higher. It rests on a stored DFT result in our DFT code's r²SCAN+rVV10, shifted by a fit to the scale of our DFT code's r²SCAN. Only the shift depends on a structure that a learned potential relaxed."]}, "run_times": {"this_property": ["Our DFT code, r²SCAN single point (22 atoms, 128 k-points): 55 s on 4 vCPUs (AMD EPYC).", "Our DFT code, r²SCAN single point, 157 runs: from 18 s (22 atoms, 128 k-points) to 67 s (44 atoms, 64 k-points) on 16 vCPUs, summing to 2.0 h.", "Our DFT code, r²SCAN DFPT permittivity and Born charges with their ground state (22 atoms, 60 k-points, further k-points of its own for the field's response): 35 s on 16 vCPUs (AMD EPYC).", "phonopy, phonon spectrum and thermal properties from given force constants (22 atoms): 12 s on 4 vCPUs (Intel Xeon).", "phonopy, phonon density of states from given force constants (22 atoms): 4 s on 4 vCPUs (Intel Xeon).", "Together these used 31 vCPU-hours."]}}